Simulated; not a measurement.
{"formula": "GdVOSe2", "space_group": "C2/m", "property": "orbital make-up of the electronic states", "method": {"name": "r²SCAN, with Löwdin's projections of the states", "program": "our DFT code", "known_error": "In our tests on 61 crystals, our DFT code and VASP agreed within 0.05 eV on a centre and 1 point on a share nine times in ten, but another choice of orbitals often changes a share by 10 to 60% of itself, and typically moves a centre by 0.1 eV, or by 0.3 for an early metal's d and 0.7 for a metal's p."}, "notes": ["Our DFT code projects the states on free atoms' orbitals, made orthogonal by Löwdin's method, and our own script averages over energy, so counts and shares are approximate.", "A shell's centre is the mean energy of the middle 80% of its filled states, over all its element's atoms, and its marks are the means around their 10% and 90% points. Its count includes its share of the bonds, so a formally empty shell has one too.", "What a shell has below the lowest energy that is counted, as in the 2s bands of N, O and F, is left out, so its count can be short.", "r²SCAN puts Gd's filled 4f states about 3 eV too high, and its empty ones too low.", "Energies are from the Fermi level, and states are counted down to −12 eV. A shell may have gaps between its marks, so its centre is a mean and needn't be a level. Weight in a distant band can pull a mark far out, and the centre too.", "Densities of states are of both spins, and are converged to about 5%, except beside narrow peaks and in dips. Those at the Fermi level are averaged over about 0.1 eV, so beside a steep edge they take in its tail.", "The rest of the states lies in shells that aren't named, such as most elements' outer s, or in no orbital, as between the atoms. Most metals' empty p shells aren't projected on, so their neighbours' counts and shares take in part of that weight.", "The d shell of Gd is wide enough to take in part of the neighbours' states, so its weight in the filled states and at the Fermi level can be too high.", "These states are calculated without spin–orbit coupling, which would split Gd 4f and Se 4p.", "The remaining notes are on the crystal's structure and ground state.", "r²SCAN can give a metal moments that are too large, or that the real one lacks, and can choose the wrong order."], "caution": "The crystal's structure or ground state is in some doubt; see the notes after the results.", "structure": {"cell": {"a": 11.608, "b": 3.747, "c": 8.38, "beta": 91.98}, "sites": [["Gd", "4i", 0.2277, 0, 0.3113], ["V", "2a", 0, 0, 0], ["V", "2d", 0, 0.5, 0.5], ["O", "4i", 0.3346, 0, 0.5576], ["Se", "4i", 0.0537, 0, 0.703], ["Se", "4i", 0.3547, 0, 0.9554]], "relaxed_in": "r²SCAN", "starting_structure": "a guess, made by putting other elements into another crystal's structure, and relaxing or resizing it with learned potentials"}, "values": {"filled_shells": {"Gd 5d": {"electrons_per_atom": 1.3, "centre_eV": -4.29, "lower_mark_eV": -6.0, "upper_mark_eV": -1.8}, "Gd 4f": {"electrons_per_atom": 7.1, "centre_eV": -5.42, "lower_mark_eV": -5.7, "upper_mark_eV": -5.0}, "V 3d": {"electrons_per_atom": 3.5, "centre_eV": -2.15, "lower_mark_eV": -5.0, "upper_mark_eV": -0.6}, "O 2p": {"electrons_per_atom": 4.9, "centre_eV": -4.89, "lower_mark_eV": -6.1, "upper_mark_eV": -3.0}, "Se 4p": {"electrons_per_atom": 4.6, "centre_eV": -3.34, "lower_mark_eV": -5.3, "upper_mark_eV": -1.5}}, "states_at_the_fermi_level_per_eV_per_atom": 0.046, "mean_states_per_eV_per_atom_in_ranges_from_the_fermi_level": {"−1.5 to 0 eV": 0.36, "−0.3 to 0 eV": 0.025, "0 to 0.3 eV": 0.41, "0 to 1.5 eV": 0.29}, "shares_at_the_fermi_level_percent": {"V 3d": 73, "Se 4p": 13, "O 2p": 6, "Gd 5d": 4, "Gd 4f": 2, "the rest": 3}, "states_at_the_fermi_level_per_eV_per_atom_of_its_element": {"Gd 5d": 0.008, "Gd 4f": 0.004, "V 3d": 0.17, "O 2p": 0.013, "Se 4p": 0.015}}, "ground_state": {"method": "r²SCAN", "program": "our DFT code", "energy_above_hull_meV_per_atom": 38, "magnetic_order": "antiferromagnetic"}, "notes_on_the_results": {"notes": ["Within 1.5 eV of the Fermi level the density of states, per eV and atom and averaged over about 0.1 eV, is highest (1.26) at the upper end of that range. Unaveraged, it is under 0.002, as in a gap or a very light band, from about +0.47 to +0.72 eV.", "The remaining notes are on the crystal's structure and ground state.", "The ground state's bands, in r²SCAN, touch or overlap only slightly, and that functional can close a real gap."]}, "run_times": {"this_property": ["Our DFT code, r²SCAN single point with density of states (20 atoms, 150 k-points, 864-point k-mesh for the density of states, spin-polarised): 4.2 min on 16 vCPUs (Intel Xeon)."]}}